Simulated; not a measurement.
{"material": "P6₃/mcm Ti₅Si₃(10-10) on I23 Bi₁₂SiO₂₀(110)", "family": "metals on semiconductors and insulators", "design": {"substrate": "Bi12SiO20", "film": "Ti5Si3", "fit": 1}, "method": "One abrupt interface between two stoichiometric slabs in vacuum, at 0 K, with the film strained to the substrate. Indices are on the axes of each space group's standard setting. Each crystal was relaxed beforehand in r²SCAN+rVV10 in VASP. The learned potential PET-MAD ranked its faces and endings, and with D3 chose the arrangement, and but for magnetic metals and some other magnets set the film's thinning and inner displacements and each slab's far face, which DFT holds as they are. r²SCAN+rVV10 in our DFT code (PAW, 480 eV, dipole correction) relaxed up to 6 Å on each side of the interface, and the same atoms of each slab alone, for up to three pairs of endings. The values are those of the pair with the highest work of separation less the cost of its two cuts, which is the potential's less what the bare slabs gain in DFT. Band edges are those of the unstrained bulk crystals in HSE06, plus any spin–orbit shift, lined up by the atoms' potentials in each slab's middle, and followed to the interface along any field there. The spin–orbit shifts of Bi₁₂SiO₂₀ are HSE06's own, on that build. They're how far the whole zone's edges move, against the mean potential, when the coupling is turned on.", "check_against_measurements": {"summary": "The barriers were compared with published measurements on 249 pairs, whatever face was measured and with a pair's two barriers related by its measured gap, and were 0.45 eV off for electrons and 0.53 for holes (root mean square), with the largest misses on wide gaps. Their differences between two substrates under one metal beat predicting none, though for electrons only narrowly without the gaps of over 5 eV, but those between two metals on one substrate didn't: they were 0.44 eV off against 0.38, though 70% of those measured at 0.2 eV or more had the right sign. The works were compared with those of 62 pairs, mostly from liquid drops on ceramics or glass and then raised by 28% (the median by which the solid metals' calculated surface energies exceed their liquids' measured surface tensions), and were 0.76 J/m² too high on average, most of all on nitrides, SiC and diamond, and their differences were worse than predicting none (1.04 against 0.54 J/m²). The dipole is unchecked. Where two metals' barriers were calculated to differ by 0.65 eV or more, the measured difference was typically a third of that, so a ranking of metals is the calculation's, and may not hold in real contacts. The 25 electron barriers that were calculated at 0.6 eV or less, with 1.5 eV or more for holes, were 0.5 eV too low on average. About a fifth of the library was added after this comparison: most of its magnets, ordered alloys and semimetals, every crystal of over 24 atoms, and those with Pr, Nd or a noble gas. Eleven electron barriers with those metals, seven of them Cr's, were then 0.77 eV off, or 0.43 without Cr on BN, which was 2.2 eV too low. Three more were stopped unfinished.", "properties": {"electron barrier": {"bar": "missed, with an error in a change of substrate of 0.63 eV, against a bar of 0.40 and 1.31 for predicting no change", "least_change_taken_as_resolved": "0.65 eV"}, "hole barrier": {"bar": "missed, with an error in a change of substrate of 0.80 eV, against a bar of 0.40 and 1.71 for predicting no change", "least_change_taken_as_resolved": "0.8 eV"}}, "failed": {"a barrier's change between two metals on one substrate": "an error of 0.44 eV, against a bar of 0.40 and 0.38 for predicting no change", "work of separation": "an error in a change of 1.04 J/m², against a bar of 0.45 and 0.54 for predicting no change"}}, "known_limit": "Against measurements of liquid metals on crystals with a gap, this method's works of separation did worse than predicting no change. They are those of ideal, clean faces, and can be many times the measured ones, above all on diamond, SiC and nitrides.", "warnings": ["Only those faces of Bi₁₂SiO₂₀ that have small cells were tried, so it may have one of lower energy.", "Nothing tests how far the two crystals would react in time, or whether this interface could be grown. Other faces, endings or oxygen contents can give very different values."], "caution": "Some of these results are doubtful; see the notes after them.", "substrate": {"formula": "Bi12SiO20", "space_group": "I23", "lattice_lengths_A": [10.07, 10.07, 10.07], "face": "(110)", "cells_in_the_ending": 1, "outer_planes_before_relaxing": "Bi, O₄ at 0.9 Å, Bi₂ at 1.3 Å, O₂ at 1.9 Å (the cut goes through a plane of Bi₂, and leaves it partly filled, with Bi)", "on_the_relaxed_bare_face": "each element's outermost atom lies at a depth of 0.0 Å for Bi, 0.3 Å for O and 3.3 Å for Si", "hse06_gap_eV": 3.2, "r2scan_rvv10_gap_without_spin_orbit_coupling_eV": 2.82, "spin_orbit_coupling_included": true, "bare_ionisation_energy_eV": 6.2, "bare_electron_affinity_eV": 3.0}, "film": {"formula": "Ti5Si3", "space_group": "P6_3/mcm", "lattice_lengths_A": [7.44, 7.44, 5.104], "face": "(10-10)", "cells_in_the_ending": 1, "outer_planes_before_relaxing": "Ti₂, Ti₂ at 0.5 Å, Si₂ at 0.9 Å, Si₂ at 2.3 Å", "on_the_relaxed_bare_face": "each element's outermost atom lies at a depth of 0.0 Å for Ti and 0.8 Å for Si", "note": "The lattice lengths are the unstrained crystal's, and the bare levels the strained film's.", "bare_work_function_eV": 4.0}, "fit": "2 cells of Ti₅Si₃(10-10) on 1 of Bi₁₂SiO₂₀(110), with [1-21-3] along [1-1-1], in 71.7 Å² and 163 atoms; the film is strained by −1.3% and −4.3% in the plane and +2.1% along its normal", "values": {"electron_barrier_eV": 1.92, "hole_barrier_eV": 1.28, "work_of_separation_J_per_m2": 3.91, "shortest_distance_across_A": 1.9, "interface_dipole_eV": -0.92}, "standard_errors": {}, "definitions": {"electron_barrier_eV": "The substrate's conduction edge less the Fermi level.", "hole_barrier_eV": "The Fermi level less the substrate's valence edge.", "work_of_separation_J_per_m2": "The energy to part the interface into two relaxed slabs, with the film still strained.", "shortest_distance_across_A": "The shortest distance between an atom of the substrate and one of the film.", "interface_dipole_eV": "How far joining raises the film's levels against the substrate's, from where a common vacuum level puts them."}, "search": ["the learned potential PET-MAD, with D3's dispersion, relaxed 30 placings of 3 pairs of endings, and has a work of separation of 3.66 J/m² for this one", "Bi₁₂SiO₂₀ ends, before relaxing and in one cell of its face, in Bi, O₄ at 0.9 Å, Bi₂ at 1.3 Å, O₂ at 1.9 Å (the cut goes through a plane of Bi₂, and leaves it partly filled, with Bi)", "Ti₅Si₃ ends, before relaxing and in one cell of its face, in Ti₂, Ti₂ at 0.5 Å, Si₂ at 0.9 Å, Si₂ at 2.3 Å"], "other_endings": ["in the same DFT with Ti₅Si₃ ending in Si₂, Ti₂ at 0.4 Å, Ti₂ at 0.9 Å, Ti₂Si₂ at 2.5 Å, which ranks 1.27 J/m² behind: electron barrier 0.69 eV, hole barrier 2.51 eV, dipole +0.97 eV and work of separation 2.54 J/m², with a bare work function of 4.66 eV for Ti₅Si₃ and Si–O nearest across (its joined cell's furthest atom, of O, moved 2.30 Å; less sure, for a rearranged joined cell and the start of a reaction or of mixing)"], "bonding": "shortest distance across 1.90 Å (Ti–O, the film's atom first); contacts within 1.17 times their covalent radii and 0.7 Å of both atoms' shortest: Ti–O 15.3 per nm² at 1.90–2.03 Å, Ti–Bi 2.8 per nm² at 2.82–3.25 Å", "structure": {"cell_A": [[8.721, 0.0, 0.0], [-2.907, 8.222, 0.0], [0.0, 0.0, 48.0]], "symbols": "Bi O O O O Bi Bi O O O Bi Bi Bi O Si O O O O O Bi Bi Bi O O O Bi Bi O O O O Bi Bi O O O O Bi Bi O O O Bi Bi Bi O Si O O O O O Bi Bi Bi O O O Bi Bi O O O O Bi Bi O O O O Bi Bi O O O Bi Bi Bi O Si O O O O O Bi Bi Bi O O O Bi Bi O O O O Bi Ti Ti Si Si Ti Ti Ti Ti Si Si Si Si Ti Ti Ti Ti Ti Ti Si Si Ti Ti Ti Ti Si Si Si Si Ti Ti Ti Ti Ti Ti Si Si Ti Ti Ti Ti Si Si Si Si Ti Ti Ti Ti Ti Ti Si Si Ti Ti Ti Ti Si Si Si Si Ti Ti Ti Ti", "substrate_atoms": 99, "positions_from_the_learned_potential_A": [[3.47, 3.19, 6.98], [1.59, 1.89, 7.27], [2.06, 4.57, 7.58], [1.92, 7.92, 7.66], [-1.05, 3.58, 7.8], [2.67, 0.12, 8.13], [6.58, 5.4, 8.18], [4.86, 4.26, 8.33], [3.65, 1.93, 8.77], [5.26, 7.29, 9.04], [0.71, 3.27, 8.79], [2.71, 6.47, 8.9], [5.87, 1.79, 9.27], [0.63, 5.91, 9.42], [5.8, 8.16, 10.29], [2.39, 8.22, 10.36], [6.92, 5.02, 10.26], [1.66, 0.06, 10.19], [8.1, 1.47, 10.3], [5.29, 2.65, 11.13], [-0.1, 6.06, 11.36], [5.06, 4.82, 11.43], [2.81, 2.0, 11.66], [5.4, 7.44, 11.71], [0.61, 4.08, 11.93], [2.28, 6.17, 12.18], [2.86, 8.16, 12.47], [-0.75, 2.69, 12.68], [3.64, 0.46, 12.83], [6.44, 4.75, 13.02], [3.53, 3.5, 13.07], [1.15, 1.62, 13.12], [-1.99, 7.75, 13.82], [2.15, 4.82, 13.92], [4.05, 5.73, 14.62], [7.94, 0.39, 14.67], [-0.58, 3.54, 14.72], [2.13, 7.7, 14.91], [5.69, 4.3, 15.06], [3.83, 1.31, 15.26], [2.13, 0.14, 15.58], [6.55, 6.06, 15.77], [2.36, 3.33, 16.08], [3.83, 7.39, 16.08], [-0.04, 2.27, 16.29], [-0.04, 6.02, 16.4], [6.55, 1.7, 16.57], [2.91, 4.11, 17.43], [-0.53, 4.11, 17.43], [4.05, 0.87, 17.43], [4.56, 4.11, 17.43], [2.36, 5.67, 17.43], [-0.58, 6.74, 18.29], [5.69, 1.96, 18.45], [2.15, 0.71, 18.57], [5.69, 6.07, 18.78], [2.36, 3.33, 18.78], [3.53, 8.19, 19.09], [-0.58, 2.05, 19.27], [-0.04, 4.04, 19.59], [2.15, 6.8, 19.8], [6.55, 4.57, 19.95], [3.53, 0.64, 20.14], [-2.28, 7.62, 20.19], [4.05, 5.73, 20.24], [3.83, 3.64, 20.94], [7.97, 0.71, 21.04], [1.15, 1.62, 21.74], [2.13, 4.5, 21.79], [2.33, 7.65, 21.84], [-0.78, 3.58, 22.03], [2.78, 0.19, 22.18], [6.73, 5.42, 22.38], [5.08, 4.17, 22.7], [3.6, 1.94, 23.0], [5.24, 7.41, 23.18], [0.96, 3.29, 23.24], [2.96, 6.29, 23.33], [5.65, 1.9, 23.6], [0.75, 5.78, 23.69], [-2.81, 8.08, 24.51], [2.49, 8.07, 24.72], [6.72, 5.37, 24.62], [-1.18, 8.06, 24.46], [-0.45, 1.42, 24.56], [5.68, 2.83, 25.56], [-0.19, 6.19, 25.48], [5.43, 4.98, 26.29], [3.01, 1.23, 27.69], [5.43, 7.41, 25.94], [-0.04, 3.94, 25.79], [3.47, 5.51, 25.7], [3.29, 7.64, 26.73], [7.7, 2.32, 26.48], [-0.96, 6.39, 28.64], [-0.81, 3.41, 28.74], [5.13, 2.38, 28.71], [0.73, 0.93, 28.24], [2.1, 4.88, 27.79], [5.68, 5.02, 40.85], [1.46, 4.93, 40.85], [-0.92, 3.53, 41.02], [-0.66, 6.42, 41.02], [0.63, 2.43, 39.37], [-2.21, 7.52, 39.37], [0.66, 7.03, 38.84], [-0.79, 4.97, 38.83], [1.73, 4.74, 38.38], [5.41, 5.21, 38.38], [-0.39, 3.15, 37.02], [-1.19, 6.8, 37.01], [3.57, 4.97, 36.58], [2.12, 2.92, 36.57], [0.69, 5.47, 36.09], [6.45, 4.47, 36.1], [-0.17, 2.99, 34.44], [-1.41, 6.95, 34.42], [4.9, 5.58, 34.44], [2.25, 4.37, 34.44], [6.47, 4.5, 32.8], [0.67, 5.48, 32.83], [0.65, 0.88, 32.27], [5.03, 7.03, 32.29], [-1.15, 6.84, 31.84], [-0.39, 3.17, 31.9], [5.43, 5.19, 30.49], [1.7, 4.78, 30.57], [0.65, 7.04, 29.8], [-0.78, 4.99, 29.97], [-2.16, 7.62, 29.43], [0.67, 2.38, 29.58], [2.77, 0.91, 40.85], [7.27, 0.82, 40.85], [1.99, 7.65, 41.02], [5.15, 2.31, 41.02], [3.54, 6.54, 39.37], [3.6, 3.41, 39.37], [6.48, 2.92, 38.84], [5.02, 0.86, 38.83], [7.54, 0.62, 38.38], [2.5, 1.1, 38.38], [2.52, 7.26, 37.02], [4.62, 2.69, 37.01], [0.66, 0.86, 36.58], [5.02, 7.03, 36.57], [6.51, 1.36, 36.09], [3.54, 0.36, 36.1], [2.74, 7.09, 34.43], [4.4, 2.85, 34.45], [1.98, 1.47, 34.45], [8.07, 0.25, 34.44], [3.58, 0.35, 32.88], [6.49, 1.35, 32.83], [3.58, 4.98, 32.3], [2.12, 2.92, 32.3], [4.63, 2.67, 31.91], [2.48, 7.24, 31.84], [2.59, 1.04, 30.65], [7.49, 0.62, 30.53], [6.5, 2.91, 30.06], [5.04, 0.86, 30.03], [3.66, 3.37, 29.63], [3.56, 6.55, 29.66]], "relaxed_positions_A": [[3.47, 3.19, 6.98], [1.59, 1.89, 7.27], [2.06, 4.57, 7.58], [1.92, 7.92, 7.66], [-1.05, 3.58, 7.8], [2.67, 0.12, 8.13], [6.58, 5.4, 8.18], [4.86, 4.26, 8.33], [3.65, 1.93, 8.77], [5.26, 7.29, 9.04], [0.71, 3.27, 8.79], [2.71, 6.47, 8.9], [5.87, 1.79, 9.27], [0.63, 5.91, 9.42], [5.8, 8.16, 10.29], [2.39, 8.22, 10.36], [6.92, 5.02, 10.26], [1.66, 0.06, 10.19], [8.1, 1.47, 10.3], [5.29, 2.65, 11.13], [-0.1, 6.06, 11.36], [5.06, 4.82, 11.43], [2.81, 2.0, 11.66], [5.4, 7.44, 11.71], [0.61, 4.08, 11.93], [2.28, 6.17, 12.18], [2.86, 8.16, 12.47], [-0.75, 2.69, 12.68], [3.64, 0.46, 12.83], [6.44, 4.75, 13.02], [3.53, 3.5, 13.07], [1.15, 1.62, 13.12], [-1.99, 7.75, 13.82], [2.15, 4.82, 13.92], [4.05, 5.73, 14.62], [7.94, 0.39, 14.67], [-0.58, 3.54, 14.72], [2.13, 7.7, 14.91], [5.69, 4.3, 15.06], [3.83, 1.31, 15.26], [2.13, 0.14, 15.58], [6.55, 6.06, 15.77], [2.36, 3.33, 16.08], [3.83, 7.39, 16.08], [-0.04, 2.27, 16.29], [-0.04, 6.02, 16.4], [6.55, 1.7, 16.57], [2.91, 4.11, 17.43], [-0.53, 4.11, 17.43], [4.05, 0.87, 17.43], [4.56, 4.11, 17.43], [2.36, 5.67, 17.43], [-0.58, 6.74, 18.29], [5.69, 1.96, 18.45], [2.15, 0.71, 18.57], [5.69, 6.07, 18.78], [2.36, 3.33, 18.78], [3.53, 8.19, 19.09], [-0.58, 2.05, 19.27], [-0.04, 4.04, 19.59], [2.15, 6.8, 19.8], [6.55, 4.57, 19.95], [3.53, 0.64, 20.14], [-2.28, 7.62, 20.19], [4.05, 5.73, 20.24], [3.83, 3.64, 20.94], [7.97, 0.71, 21.04], [1.15, 1.62, 21.74], [2.13, 4.5, 21.79], [2.33, 7.65, 21.84], [-0.78, 3.58, 22.03], [2.78, 0.19, 22.18], [6.73, 5.42, 22.38], [5.05, 4.24, 22.65], [3.56, 1.98, 22.95], [5.17, 7.42, 23.15], [0.98, 3.31, 23.2], [2.89, 6.42, 23.46], [5.59, 1.8, 23.62], [0.69, 5.73, 23.7], [-2.94, 7.98, 24.55], [2.19, 8.17, 24.56], [6.74, 5.21, 24.59], [-1.3, 7.97, 24.49], [-0.52, 1.34, 24.65], [5.68, 2.73, 25.62], [-0.27, 6.18, 25.46], [5.36, 4.97, 26.24], [2.98, 1.39, 27.5], [5.21, 7.19, 25.86], [-0.07, 3.92, 26.07], [3.38, 4.73, 25.68], [2.64, 7.79, 27.48], [7.62, 2.21, 26.49], [-0.68, 6.56, 28.85], [-0.64, 3.45, 28.97], [5.3, 2.54, 28.86], [0.9, 0.93, 28.42], [2.19, 4.78, 27.53], [5.81, 5.09, 41.06], [1.59, 5.0, 41.06], [-0.79, 3.61, 41.23], [-0.53, 6.49, 41.23], [0.76, 2.5, 39.58], [-2.08, 7.59, 39.58], [0.79, 7.1, 39.05], [-0.66, 5.04, 39.05], [1.86, 4.81, 38.59], [5.54, 5.28, 38.59], [-0.26, 3.22, 37.23], [-1.06, 6.87, 37.23], [3.7, 5.04, 36.79], [2.25, 2.99, 36.78], [0.82, 5.54, 36.31], [6.58, 4.54, 36.31], [-0.02, 3.06, 34.64], [-1.29, 7.02, 34.62], [5.03, 5.63, 34.64], [2.38, 4.45, 34.63], [6.6, 4.55, 33.01], [0.83, 5.56, 32.99], [0.79, 0.94, 32.46], [5.17, 7.08, 32.49], [-1.03, 6.89, 32.04], [-0.24, 3.24, 32.1], [5.6, 5.27, 30.69], [1.85, 4.83, 30.67], [0.79, 7.12, 30.1], [-0.64, 5.06, 30.07], [-2.0, 7.67, 29.68], [0.76, 2.38, 29.69], [2.9, 0.98, 41.06], [7.41, 0.89, 41.06], [2.12, 7.72, 41.23], [5.28, 2.38, 41.23], [3.67, 6.61, 39.58], [3.73, 3.48, 39.58], [6.61, 2.99, 39.05], [5.15, 0.93, 39.05], [7.67, 0.7, 38.59], [2.64, 1.17, 38.59], [2.65, 7.33, 37.23], [4.75, 2.76, 37.23], [0.79, 0.93, 36.79], [5.15, 7.1, 36.78], [6.64, 1.43, 36.31], [3.67, 0.43, 36.31], [2.89, 7.16, 34.61], [4.53, 2.93, 34.62], [2.11, 1.54, 34.64], [8.2, 0.33, 34.64], [3.72, 0.41, 33.09], [6.62, 1.44, 33.04], [3.71, 5.05, 32.46], [2.26, 3.0, 32.46], [4.76, 2.74, 32.05], [2.65, 7.37, 32.01], [2.74, 1.13, 30.82], [7.59, 0.66, 30.75], [6.62, 2.96, 30.2], [5.15, 0.95, 30.11], [3.81, 3.41, 29.71], [3.66, 6.57, 29.81]], "largest_force_eV_per_A": 0.062}, "notes_on_the_results": {"warnings": ["Bi₁₂SiO₂₀'s bare levels, and so the dipole, are those of its partly filled plane, and may be far from a real surface's. So may the line-up, where the crystals hardly bond.", "The joined cell has rearranged, moving an atom of O in Bi₁₂SiO₂₀ by 3.1 Å, and another search could end elsewhere.", "The crystals have begun to react or mix, and the values include that. These atoms have lost at least half of their shortest bonds to their own crystal, and are bonded to the other: 3 Bi of Bi₁₂SiO₂₀ (from O to Ti) and 4 O of Bi₁₂SiO₂₀ (from Bi to Ti).", "The comparison with measurements had no search of the whole zone, and took every spin–orbit shift from r²SCAN, so it doesn't test how the edges of Bi₁₂SiO₂₀ are found here."]}, "run_times": ["structure search with the learned potential PET-MAD and D3 (163 atoms): 488 s on 16 vCPUs (Intel Xeon).", "r²SCAN+rVV10 potentials and edges of a bulk crystal in our DFT code (33 atoms): 11 s on 16 vCPUs (AMD EPYC).", "HSE06 band edges of a bulk crystal in our DFT code (33 atoms): 18 s on 60 vCPUs (AMD EPYC).", "r²SCAN+rVV10 relaxation of a slab in our DFT code, 5 runs (64 to 163 atoms): 51 to 516 s each on 16 vCPUs (AMD EPYC).", "r²SCAN+rVV10 single point of a slab in our DFT code, 5 runs (64 to 163 atoms): 33 to 477 s each on 16 vCPUs (AMD EPYC).", "HSE06 band edges of Bi₁₂SiO₂₀, at listed points and over the zone, in our DFT code (33 atoms): 38 s on 16 vCPUs (AMD EPYC).", "HSE06 band edges of Bi₁₂SiO₂₀ over the zone, without and with spin–orbit coupling, each started from r²SCAN, in our DFT code (33 atoms): 369 s on 16 vCPUs (Intel Xeon)."]}